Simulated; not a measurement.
{"series": "Wet etching by two HF, with 3 further water molecules: Si–OH, with OH or F on the centre", "what_changes": "the number of F groups on the centre", "about": "These values are gathered from the members' own records, and the series may have further members that aren't given here. A pair of members is compared in the methods that have both. The methods disagree on it if two put it in opposite orders, each by more than any stated margin, and it's otherwise too close to tell if one is within that margin. Signs are counted likewise. A percentage is null where the mean size is within the margin. Agreement between methods doesn't show that they're right.", "quantities": [{"quantity": "the free-energy barrier at 25 °C, in kJ/mol, as the largest rise from the separate reactants, their complex or an intermediate", "methods_and_checks": ["Each cluster is a free molecule, whose name gives the bond that breaks after a dash, or as atoms 1 and 2 of its SMILES, and one step's rate isn't a film's etch rate. The functionals' values are def2-TZVPD single points by PySCF 2.15.1, in SMD water unless another continuum is named, on B3LYP-D4's structures, which a learned potential proposed, and with B3LYP-D4's vibrations. Any CCSD(T) is Psi4 1.11's DLPNO, with MP2's correction to the basis limit and ωB97M-V's solvation. The separate reactants are the cluster alone, and the etchant with its waters, each at 1 mol/L but for water, which is pure. Every method's barrier is along the path whose top is the lowest found by ωB97M-V, though it may start from a minimum beside that path, and every method's highest free energy is on that same path, which needn't be the lowest by the other methods. These calculations missed their check against measurements. ωB97M-V's barriers are 13 kJ/mol (17%) off on average for molecules in water, and order 49 of 53 clearly different pairs rightly, but its differences are about as far off as the measured ones are large. Against films' etch rates it's 27 kJ/mol (30%) off for Si, Ge and their compounds, and 44 (54%) too low for metals' oxides. It orders only 24 of 35 clear pairs of films rightly, and wrongly makes nitride faster than silica in dilute HF, and Ge slower than Si in H₂O₂.", "The etchant's parts start together, and the cost of bringing them together from a dilute bath is left out."], "members": [{"member": "Si(OH)₃–OH", "note": "Associative. Its zero leaves out the coming together of HF and HF from a dilute bath, whose free energy is +4 kJ/mol by ωB97M-V at 1 mol/L, from three waters round each.", "ωB97M-V": 55.6, "PBE0-D3(BJ)": 58.3, "r²SCAN-D4": 49.5, "LC-ωPBE-D3(BJ)": 60.2, "CCSD(T)": 64.9, "ωB97M-V in C-PCM": 62.6}, {"member": "Si(OH)₂F–OH", "note": "Associative. Its zero leaves out the coming together of HF and HF from a dilute bath, whose free energy is +4 kJ/mol by ωB97M-V at 1 mol/L, from three waters round each.", "ωB97M-V": 44.7, "PBE0-D3(BJ)": 46.5, "r²SCAN-D4": 36.7, "LC-ωPBE-D3(BJ)": 46.7, "CCSD(T)": 54.0, "ωB97M-V in C-PCM": 53.1}, {"member": "Si(OH)F₂–OH", "note": "Associative. Its zero leaves out the coming together of HF and HF from a dilute bath, whose free energy is +4 kJ/mol by ωB97M-V at 1 mol/L, from three waters round each.", "ωB97M-V": 39.6, "PBE0-D3(BJ)": 42.9, "r²SCAN-D4": 32.3, "LC-ωPBE-D3(BJ)": 44.2, "CCSD(T)": 49.9}]}, {"quantity": "the path's highest free energy above the separate reactants at 25 °C, in kJ/mol", "methods_and_checks": ["Each cluster is a free molecule, whose name gives the bond that breaks after a dash, or as atoms 1 and 2 of its SMILES, and one step's rate isn't a film's etch rate. The functionals' values are def2-TZVPD single points by PySCF 2.15.1, in SMD water unless another continuum is named, on B3LYP-D4's structures, which a learned potential proposed, and with B3LYP-D4's vibrations. Any CCSD(T) is Psi4 1.11's DLPNO, with MP2's correction to the basis limit and ωB97M-V's solvation. The separate reactants are the cluster alone, and the etchant with its waters, each at 1 mol/L but for water, which is pure. Every method's barrier is along the path whose top is the lowest found by ωB97M-V, though it may start from a minimum beside that path, and every method's highest free energy is on that same path, which needn't be the lowest by the other methods. These calculations missed their check against measurements. ωB97M-V's barriers are 13 kJ/mol (17%) off on average for molecules in water, and order 49 of 53 clearly different pairs rightly, but its differences are about as far off as the measured ones are large. Against films' etch rates it's 27 kJ/mol (30%) off for Si, Ge and their compounds, and 44 (54%) too low for metals' oxides. It orders only 24 of 35 clear pairs of films rightly, and wrongly makes nitride faster than silica in dilute HF, and Ge slower than Si in H₂O₂.", "The etchant's parts start together, and the cost of bringing them together from a dilute bath is left out."], "members": [{"member": "Si(OH)₃–OH", "ωB97M-V": 55.6, "PBE0-D3(BJ)": 58.3, "r²SCAN-D4": 49.5, "LC-ωPBE-D3(BJ)": 60.2, "CCSD(T)": 64.9, "ωB97M-V in C-PCM": 62.6}, {"member": "Si(OH)₂F–OH", "ωB97M-V": 44.7, "PBE0-D3(BJ)": 46.5, "r²SCAN-D4": 36.7, "LC-ωPBE-D3(BJ)": 46.7, "CCSD(T)": 54.0, "ωB97M-V in C-PCM": 53.1}, {"member": "Si(OH)F₂–OH", "ωB97M-V": 39.6, "PBE0-D3(BJ)": 42.9, "r²SCAN-D4": 32.3, "LC-ωPBE-D3(BJ)": 44.2, "CCSD(T)": 49.9}]}]}